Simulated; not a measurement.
{"formula": "Ca2SiTe4", "space_group": "Pnma", "property": "band gap", "method": {"name": "HSE06, without phonons or spin–orbit coupling, but for the values that name the coupling", "program": "dft", "known_error": "In our tests on 150 semiconductors to which it gave 1 to 4 eV, HSE06 missed the measured gap by 0.3 eV on average, and was up to about 1 eV too narrow in ionic ones."}, "notes": ["HSE06's band edges were sought on its k-mesh, at points where the ground state's bands lie at or near their edges, and where its own levels pointed to a narrower gap. So a place that symmetry doesn't fix is usually taken from those bands, and is only rough.", "The change that spin–orbit coupling makes to the gap is from HSE06 made self-consistent with it.", "HSE06's band edges weren't searched for again with the coupling, so its gap with that may really be narrower.", "In our tests on 16 gaps under 4 eV, HSE06 with the coupling was 0.2 eV narrower than measured on average, and it can be 1 eV narrower in an ionic crystal.", "Coordinates of k are in the reciprocal axes of the conventional cell."], "caution": "The crystal's structure or ground state is in some doubt; see the notes after the results.", "values": {"band_gap_eV": 2.16, "gap_type": "indirect", "valence_top_at": "Γ", "conduction_bottom_at": "near k = (0, 0, 0.25)", "least_direct_gap_eV": 2.2, "least_direct_gap_at": "Γ", "band_gap_with_spin_orbit_eV": 1.89, "least_direct_gap_with_spin_orbit_eV": 1.92}, "structure": {"cell": {"a": 15.109, "b": 9.156, "c": 7.101}, "sites": [["Ca", "4a", 0, 0, 0], ["Ca", "4c", 0.2293, 0.25, 0.474], ["Si", "4c", 0.4091, 0.25, 0.8964], ["Te", "4c", 0.0643, 0.25, 0.7356], ["Te", "4c", 0.4092, 0.25, 0.2479], ["Te", "8d", 0.172, 0.5352, 0.2528]], "relaxed_in": "r²SCAN+rVV10", "starting_structure": "a guess, made by putting other elements into another crystal's structure, and relaxing or resizing it with learned potentials"}, "ground_state": {"method": "r²SCAN+rVV10", "program": "dft", "energy_above_hull_meV_per_atom": 50, "band_gap_eV": 1.7, "band_gap_with_spin_orbit_eV": 1.46, "magnetic_order": "none"}, "notes_on_the_results": {"notes": ["At their nearest, the two edges' k-points lie 0.22 Å⁻¹ apart.", "The remaining notes are on the crystal's structure and ground state.", "The ground state's band edges weren't searched for again with spin–orbit coupling, so its gap with that may be too wide."]}, "run_times": {"this_property": ["HSE06 single point with band energies, 2 runs (28 atoms): 20 s (4 k-points, bands at 1 k-point) and 40 s (8 k-points, bands at 5 k-points) on 32 vCPUs (AMD EPYC).", "HSE06+SOC single point with band energies (28 atoms, 4 k-points, bands at 1 k-point): 1.9 min on 32 vCPUs (AMD EPYC).", "Together these used 92 vCPU-minutes."]}}